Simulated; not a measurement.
{"formula": "Ni3Cu3In2", "space_group": "Pmmm", "property": "Bader charges", "method": {"name": "r²SCAN, with Bader's analysis of the density", "program": "our DFT code", "known_error": "In our tests on over 100 crystals, our DFT code's and VASP's mean charges of an element differed by 0.01 e in the median, and by about 0.3 e at most, in perchlorates, where our DFT code's match a calculation with all the electrons."}, "notes": ["A Bader charge is not an oxidation state: in a salt it's usually smaller, and in an alloy it also counts how the atoms share the space.", "Our own script averages the atoms' charges, and gives any maximum of the density on a bond between two like atoms of a non-metal or metalloid to those atoms.", "Electrons between the atoms, as in an electride, count as an atom's unless the density has a maximum there."], "values": {"mean_charges_e": {"Ni": -0.22, "Cu": -0.09, "In": 0.46}, "mean_basin_volumes_Å3": {"Ni": 12.6, "Cu": 12.4, "In": 14.9}}, "structure": {"cell": {"a": 3.768, "b": 3.829, "c": 7.273}, "sites": [["Ni", "1a", 0, 0, 0], ["Ni", "1c", 0, 0, 0.5], ["Ni", "1f", 0.5, 0.5, 0], ["Cu", "1h", 0.5, 0.5, 0.5], ["Cu", "2r", 0, 0.5, 0.2456], ["In", "2s", 0.5, 0, 0.2458]], "relaxed_in": "r²SCAN", "starting_structure": "a guess, made by putting other elements into a known structure and scaling its cell"}, "ground_state": {"method": "r²SCAN", "program": "our DFT code", "energy_above_hull_meV_per_atom": 73, "magnetic_order": "none"}, "run_times": {"this_property": ["Our DFT code, r²SCAN single point with Bader charges (8 atoms, 810 k-points): 46 s on 4 vCPUs (AMD EPYC)."]}}